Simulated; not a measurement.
{"formula": "LaGaPoO6", "space_group": "P-31c", "property": "Bader charges", "method": {"name": "r²SCAN, with Bader's analysis of the density", "program": "our DFT code", "known_error": "In our tests on over 100 crystals, our DFT code's and VASP's mean charges of an element differed by 0.01 e in the median, and by about 0.3 e at most, in perchlorates, where our DFT code's match a calculation with all the electrons."}, "notes": ["A Bader charge is not an oxidation state: in a salt it's usually smaller, and in an alloy it also counts how the atoms share the space.", "Our own script averages the atoms' charges, and gives any maximum of the density on a bond between two like atoms of a non-metal or metalloid to those atoms.", "The values leave out spin–orbit coupling.", "The remaining notes are on the crystal's structure and ground state.", "Nearly all the compounds of Po from which the hull is built are copies of like elements' compounds, so a missing competing phase is likelier than usual."], "caution": "The crystal's structure or ground state is in some doubt; see the notes after the results.", "values": {"mean_charges_e": {"La": 2.31, "Ga": 2.01, "Po": 3.01, "O": -1.22}, "mean_basin_volumes_Å3": {"La": 19.4, "Ga": 7.0, "Po": 11.7, "O": 14.8}}, "structure": {"cell": {"a": 5.277, "c": 10.53}, "sites": [["La", "2b", 0, 0, 0], ["Ga", "2c", "1/3", "2/3", 0.25], ["Po", "2d", "2/3", "1/3", 0.25], ["O", "12i", 0.0072, 0.3729, 0.1429]], "relaxed_in": "r²SCAN", "starting_structure": "a guess, made by putting other elements into another crystal's structure, with its cell estimated from like compounds, by learned potentials and a fit to DFT's volumes"}, "ground_state": {"method": "r²SCAN", "program": "our DFT code", "energy_above_hull_meV_per_atom": 32, "magnetic_order": "none"}, "notes_on_the_results": {"notes": ["The remaining notes are on the crystal's structure and ground state.", "Spin–orbit coupling narrows the gap in r²SCAN little, if at all. In our tests on such compounds of Pb, Bi or Po, that gap was typically 20 to 30% narrower than HSE06's, which may itself be too wide."]}, "run_times": {"this_property": ["Our DFT code, r²SCAN single point with Bader charges (18 atoms, 196 k-points): 38 s on 4 vCPUs (Intel Xeon)."]}}